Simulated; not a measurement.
{"series": "Adsorption of the hydrogen halides on fluorinated anatase TiO₂(101), with 5.2 terminal F and 5.2 bridging F per nm²", "what_changes": "the halogen", "about": "These values are gathered from the members' own records, and the series may have further members that aren't given here. A pair of members is compared in the methods that have both. The methods disagree on it if two put it in opposite orders, each by more than any stated margin, and it's otherwise too close to tell if one is within that margin. Signs are counted likewise. A percentage is null where the mean size is within the margin. Agreement between methods doesn't show that they're right.", "quantities": [{"quantity": "adsorption energy, in eV", "methods_and_checks": ["Plane-wave PAW DFT, with one adsorbate in a periodic slab's cell. A learned potential proposed the poses, r²SCAN+rVV10 relaxed the best, and the other functionals took its lowest structure, which they relaxed again on metals and left as it was elsewhere, so another form may be lower in them. Each value is for the lowest structure found in which the adsorbate stays whole, counted from the clean slab and the free adsorbate, and is negative for binding. A member that reacted in every start, or in effect in its lowest structure, is missing. Reactions weren't searched for and no barrier was calculated, so a member with no remark on a lower product may be only metastable too. Members can also differ in their cell, as each one's coverage shows, and unlike surfaces in their slab's thickness and in how fully they're ended."], "members": [{"member": "HF", "note": "0.9 per nm²; hydrogen-bonded; its class is unchecked against measurements", "r²SCAN+rVV10": -0.26, "rev-vdW-DF2": -0.19, "RPBE-D3": -0.18, "HSE06-D3": -0.2, "ωB97M-V": -0.22}, {"member": "HCl", "note": "0.9 per nm²; hydrogen-bonded; its class is unchecked against measurements", "r²SCAN+rVV10": -0.21, "rev-vdW-DF2": -0.17, "RPBE-D3": -0.19, "HSE06-D3": -0.24, "ωB97M-V": -0.2}, {"member": "HBr", "note": "0.9 per nm²; hydrogen-bonded; its class is unchecked against measurements", "r²SCAN+rVV10": -0.21, "rev-vdW-DF2": -0.16, "RPBE-D3": -0.2, "HSE06-D3": -0.26, "ωB97M-V": -0.2}], "agreement": {"margin": 0.05, "all methods": {"on_each_member's_sign": {"agree": 3, "disagree": 0}, "on_each_pair's_order": {"agree": 0, "disagree": 0, "too_close_to_tell": 3}}, "rev-vdW-DF2 against r²SCAN+rVV10": {"on_each_member's_sign": {"agree": 3, "disagree": 0}, "on_each_pair's_order": {"agree": 0, "disagree": 0, "too_close_to_tell": 3}, "mean_difference": 0.0533, "mean_absolute_difference_as_percent_of_the_mean_size": 23.5, "mean_absolute_difference_in_changes_between_members_as_percent_of_their_mean_size": null}, "RPBE-D3 against r²SCAN+rVV10": {"on_each_member's_sign": {"agree": 3, "disagree": 0}, "on_each_pair's_order": {"agree": 0, "disagree": 0, "too_close_to_tell": 3}, "mean_difference": 0.0367, "mean_absolute_difference_as_percent_of_the_mean_size": 16.2, "mean_absolute_difference_in_changes_between_members_as_percent_of_their_mean_size": null}, "HSE06-D3 against r²SCAN+rVV10": {"on_each_member's_sign": {"agree": 3, "disagree": 0}, "on_each_pair's_order": {"agree": 0, "disagree": 0, "too_close_to_tell": 3}, "mean_difference": -0.00667, "mean_absolute_difference_as_percent_of_the_mean_size": 20.6, "mean_absolute_difference_in_changes_between_members_as_percent_of_their_mean_size": null}, "ωB97M-V against r²SCAN+rVV10": {"on_each_member's_sign": {"agree": 3, "disagree": 0}, "on_each_pair's_order": {"agree": 0, "disagree": 0, "too_close_to_tell": 3}, "mean_difference": 0.02, "mean_absolute_difference_as_percent_of_the_mean_size": 8.8, "mean_absolute_difference_in_changes_between_members_as_percent_of_their_mean_size": null}}}]}